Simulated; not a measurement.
{"series": "Selective deposition: Ru(tmm)(CO)₃ [tricarbonyl(trimethylenemethane)ruthenium] on a layer of acetone on each surface", "what_changes": "the surface", "about": "These values are gathered from the members' own records, and the series may have further members that aren't given here. A pair of members is compared in the methods that have both. The methods disagree on it if two put it in opposite orders, each by more than any stated margin, and it's otherwise too close to tell if one is within that margin. Signs are counted likewise. A percentage is null where the mean size is within the margin. Agreement between methods doesn't show that they're right.", "quantities": [{"quantity": "the whole precursor's adsorption energy on the full layer, in eV", "methods_and_checks": ["Plane-wave PAW DFT on slabs in the DFT code. Learned potentials proposed the structures, r²SCAN+rVV10 converged them, and any other method is a single point on those. Energies have no zero-point terms. Each member has the fastest of its searched reactions, by transition-state theory at 250 °C and 10 Pa, so the sort can change along the series. A product can fall back until its by-product leaves, or until a further step uses it up, which is assumed to take a second. An H atom that splits off an arriving molecule on a metal is assumed not to return. The layer is one packing in a small periodic cell, on an ideal slab, and a missing molecule repeats in every cell. A real layer has a range of gaps, and boundaries and dirt, and can spread aside to make room. A co-reactant can also change it, as by hydrolysing a silane's remaining ligands. So these numbers don't say whether a real film grows. No barrier in a layer has been checked against a measurement. Forty cases on layers were searched again, from another seed and with twice the effort. In r²SCAN+rVV10, 76 bound states moved by 0.06 eV on average (5% of the binding), and three were lower by 0.2 to 0.9 eV. 126 reactions' tops moved by 0.15 eV (13% of their mean distance from the gas's level): 12 were lower by 0.2 to 1.3 eV, and 14 higher by 0.2 to 1.0. So the fastest rate at 250 °C moved over a hundredfold on 17 of 75 faces. Both searches share their potentials and their rules for sites, and can miss the same path. These are calculated steps on ideal slabs, and no forecast of whether or where a film grows, even where the methods agree. A rule that we built on such steps called 22 of 50 published cases of selective deposition rightly (44%), where always saying “no selectivity” gets 25."], "members": [{"member": "bare Ru(0001)", "note": "It binds more strongly beyond a barrier to its entry.", "r²SCAN+rVV10": -0.72, "rev-vdW-DF2": -0.61, "optB88-vdW": -0.85}, {"member": "bare TiN(100)", "r²SCAN+rVV10": -0.59, "rev-vdW-DF2": -0.4, "optB88-vdW": -0.67}], "agreement": {"margin": 0.1, "all methods": {"on_each_member's_sign": {"agree": 2, "disagree": 0}, "on_each_pair's_order": {"agree": 1, "disagree": 0}}, "rev-vdW-DF2 against r²SCAN+rVV10": {"on_each_member's_sign": {"agree": 2, "disagree": 0}, "on_each_pair's_order": {"agree": 1, "disagree": 0}, "mean_difference": 0.15, "mean_absolute_difference_as_percent_of_the_mean_size": 22.9, "mean_absolute_difference_in_changes_between_members_as_percent_of_their_mean_size": 61.5}, "optB88-vdW against r²SCAN+rVV10": {"on_each_member's_sign": {"agree": 2, "disagree": 0}, "on_each_pair's_order": {"agree": 1, "disagree": 0}, "mean_difference": -0.105, "mean_absolute_difference_as_percent_of_the_mean_size": 16.0, "mean_absolute_difference_in_changes_between_members_as_percent_of_their_mean_size": 38.5}}}, {"quantity": "the energy of the fastest reaction's top on the full layer, from the reactants, in eV", "methods_and_checks": ["Plane-wave PAW DFT on slabs in the DFT code. Learned potentials proposed the structures, r²SCAN+rVV10 converged them, and any other method is a single point on those. Energies have no zero-point terms. Each member has the fastest of its searched reactions, by transition-state theory at 250 °C and 10 Pa, so the sort can change along the series. A product can fall back until its by-product leaves, or until a further step uses it up, which is assumed to take a second. An H atom that splits off an arriving molecule on a metal is assumed not to return. The layer is one packing in a small periodic cell, on an ideal slab, and a missing molecule repeats in every cell. A real layer has a range of gaps, and boundaries and dirt, and can spread aside to make room. A co-reactant can also change it, as by hydrolysing a silane's remaining ligands. So these numbers don't say whether a real film grows. No barrier in a layer has been checked against a measurement. Forty cases on layers were searched again, from another seed and with twice the effort. In r²SCAN+rVV10, 76 bound states moved by 0.06 eV on average (5% of the binding), and three were lower by 0.2 to 0.9 eV. 126 reactions' tops moved by 0.15 eV (13% of their mean distance from the gas's level): 12 were lower by 0.2 to 1.3 eV, and 14 higher by 0.2 to 1.0. So the fastest rate at 250 °C moved over a hundredfold on 17 of 75 faces. Both searches share their potentials and their rules for sites, and can miss the same path. These are calculated steps on ideal slabs, and no forecast of whether or where a film grows, even where the methods agree. A rule that we built on such steps called 22 of 50 published cases of selective deposition rightly (44%), where always saying “no selectivity” gets 25."], "members": [{"member": "bare Ru(0001)", "note": "Ru(tmm)(CO)₃ → Ru(tmm)(CO)₂* + CO*. Its top is a constrained structure, and no saddle. Somewhere on its path inhibitors have moved across the face, with no barrier calculated for that.", "r²SCAN+rVV10": -0.25, "rev-vdW-DF2": -0.01, "optB88-vdW": -0.33}, {"member": "bare TiN(100)", "note": "Ru(tmm)(CO)₃ → Ru(tmm)(CO)₂* + CO*. Its top is a constrained structure, and no saddle. Somewhere on its path other bonds changed too, or an inhibitor was pushed up.", "r²SCAN+rVV10": 0.91, "rev-vdW-DF2": 1.09, "optB88-vdW": 0.77}], "agreement": {"margin": 0.1, "all methods": {"on_each_member's_sign": {"agree": 1, "disagree": 0, "too_close_to_tell": 1}, "on_each_pair's_order": {"agree": 1, "disagree": 0}}, "rev-vdW-DF2 against r²SCAN+rVV10": {"on_each_member's_sign": {"agree": 1, "disagree": 0, "too_close_to_tell": 1}, "on_each_pair's_order": {"agree": 1, "disagree": 0}, "mean_difference": 0.21, "mean_absolute_difference_as_percent_of_the_mean_size": 36.2, "mean_absolute_difference_in_changes_between_members_as_percent_of_their_mean_size": 5.2}, "optB88-vdW against r²SCAN+rVV10": {"on_each_member's_sign": {"agree": 2, "disagree": 0}, "on_each_pair's_order": {"agree": 1, "disagree": 0}, "mean_difference": -0.11, "mean_absolute_difference_as_percent_of_the_mean_size": 19.0, "mean_absolute_difference_in_changes_between_members_as_percent_of_their_mean_size": 5.2}}}, {"quantity": "the whole precursor's adsorption energy on the layer with one molecule missing, in eV", "methods_and_checks": ["Plane-wave PAW DFT on slabs in the DFT code. Learned potentials proposed the structures, r²SCAN+rVV10 converged them, and any other method is a single point on those. Energies have no zero-point terms. Each member has the fastest of its searched reactions, by transition-state theory at 250 °C and 10 Pa, so the sort can change along the series. A product can fall back until its by-product leaves, or until a further step uses it up, which is assumed to take a second. An H atom that splits off an arriving molecule on a metal is assumed not to return. The layer is one packing in a small periodic cell, on an ideal slab, and a missing molecule repeats in every cell. A real layer has a range of gaps, and boundaries and dirt, and can spread aside to make room. A co-reactant can also change it, as by hydrolysing a silane's remaining ligands. So these numbers don't say whether a real film grows. No barrier in a layer has been checked against a measurement. Forty cases on layers were searched again, from another seed and with twice the effort. In r²SCAN+rVV10, 76 bound states moved by 0.06 eV on average (5% of the binding), and three were lower by 0.2 to 0.9 eV. 126 reactions' tops moved by 0.15 eV (13% of their mean distance from the gas's level): 12 were lower by 0.2 to 1.3 eV, and 14 higher by 0.2 to 1.0. So the fastest rate at 250 °C moved over a hundredfold on 17 of 75 faces. Both searches share their potentials and their rules for sites, and can miss the same path. These are calculated steps on ideal slabs, and no forecast of whether or where a film grows, even where the methods agree. A rule that we built on such steps called 22 of 50 published cases of selective deposition rightly (44%), where always saying “no selectivity” gets 25."], "members": [{"member": "bare Ru(0001)", "note": "It binds more strongly beyond a barrier to its entry.", "r²SCAN+rVV10": -0.68, "rev-vdW-DF2": -0.65, "optB88-vdW": -0.95}, {"member": "bare TiN(100)", "r²SCAN+rVV10": -0.9, "rev-vdW-DF2": -0.67, "optB88-vdW": -0.95}], "agreement": {"margin": 0.1, "all methods": {"on_each_member's_sign": {"agree": 2, "disagree": 0}, "on_each_pair's_order": {"agree": 0, "disagree": 0, "too_close_to_tell": 1}}, "rev-vdW-DF2 against r²SCAN+rVV10": {"on_each_member's_sign": {"agree": 2, "disagree": 0}, "on_each_pair's_order": {"agree": 0, "disagree": 0, "too_close_to_tell": 1}, "mean_difference": 0.13, "mean_absolute_difference_as_percent_of_the_mean_size": 16.5, "mean_absolute_difference_in_changes_between_members_as_percent_of_their_mean_size": 90.9}, "optB88-vdW against r²SCAN+rVV10": {"on_each_member's_sign": {"agree": 2, "disagree": 0}, "on_each_pair's_order": {"agree": 0, "disagree": 0, "too_close_to_tell": 1}, "mean_difference": -0.16, "mean_absolute_difference_as_percent_of_the_mean_size": 20.3, "mean_absolute_difference_in_changes_between_members_as_percent_of_their_mean_size": 100.0}}}, {"quantity": "the energy of the fastest reaction's top on the layer with one molecule missing, from the reactants, in eV", "methods_and_checks": ["Plane-wave PAW DFT on slabs in the DFT code. Learned potentials proposed the structures, r²SCAN+rVV10 converged them, and any other method is a single point on those. Energies have no zero-point terms. Each member has the fastest of its searched reactions, by transition-state theory at 250 °C and 10 Pa, so the sort can change along the series. A product can fall back until its by-product leaves, or until a further step uses it up, which is assumed to take a second. An H atom that splits off an arriving molecule on a metal is assumed not to return. The layer is one packing in a small periodic cell, on an ideal slab, and a missing molecule repeats in every cell. A real layer has a range of gaps, and boundaries and dirt, and can spread aside to make room. A co-reactant can also change it, as by hydrolysing a silane's remaining ligands. So these numbers don't say whether a real film grows. No barrier in a layer has been checked against a measurement. Forty cases on layers were searched again, from another seed and with twice the effort. In r²SCAN+rVV10, 76 bound states moved by 0.06 eV on average (5% of the binding), and three were lower by 0.2 to 0.9 eV. 126 reactions' tops moved by 0.15 eV (13% of their mean distance from the gas's level): 12 were lower by 0.2 to 1.3 eV, and 14 higher by 0.2 to 1.0. So the fastest rate at 250 °C moved over a hundredfold on 17 of 75 faces. Both searches share their potentials and their rules for sites, and can miss the same path. These are calculated steps on ideal slabs, and no forecast of whether or where a film grows, even where the methods agree. A rule that we built on such steps called 22 of 50 published cases of selective deposition rightly (44%), where always saying “no selectivity” gets 25."], "members": [{"member": "bare Ru(0001)", "note": "Ru(tmm)(CO)₃ → Ru(tmm)(CO)₃*, between the inhibitors. Its top is a constrained structure, and no saddle. Somewhere on its path inhibitors have moved across the face, with no barrier calculated for that.", "r²SCAN+rVV10": -0.03, "rev-vdW-DF2": 0.24, "optB88-vdW": -0.14}, {"member": "bare TiN(100)", "note": "[C₃H₅O]* + Ru(tmm)(CO)₃ → [C₃H₅O]Ru(tmm)(CO)₂* + CO, where the inhibitor's group is in square brackets.", "r²SCAN+rVV10": 0.56, "rev-vdW-DF2": 0.75, "optB88-vdW": 0.4}], "agreement": {"margin": 0.1, "all methods": {"on_each_member's_sign": {"agree": 1, "disagree": 1}, "on_each_pair's_order": {"agree": 1, "disagree": 0}}, "rev-vdW-DF2 against r²SCAN+rVV10": {"on_each_member's_sign": {"agree": 1, "disagree": 0, "too_close_to_tell": 1}, "on_each_pair's_order": {"agree": 1, "disagree": 0}, "mean_difference": 0.23, "mean_absolute_difference_as_percent_of_the_mean_size": 78.0, "mean_absolute_difference_in_changes_between_members_as_percent_of_their_mean_size": 13.6}, "optB88-vdW against r²SCAN+rVV10": {"on_each_member's_sign": {"agree": 1, "disagree": 0, "too_close_to_tell": 1}, "on_each_pair's_order": {"agree": 1, "disagree": 0}, "mean_difference": -0.135, "mean_absolute_difference_as_percent_of_the_mean_size": 45.8, "mean_absolute_difference_in_changes_between_members_as_percent_of_their_mean_size": 8.5}}}]}